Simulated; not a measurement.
{"series": "Local modes of Al_Ga–O_i(+1) across hosts", "what_changes": "the host", "about": "These values are gathered from the members' own records, and the series may have further members that aren't given here. A pair of members is compared in the methods that have both. The methods disagree on it if two put it in opposite orders, each by more than any stated margin, and it's otherwise too close to tell if one is within that margin. Signs are counted likewise. A percentage is null where the mean size is within the margin. Agreement between methods doesn't show that they're right.", "quantities": [{"quantity": "the harmonic wavenumber of the highest local vibrational mode of the defect's light atoms and their neighbours, in cm⁻¹", "methods_and_checks": ["Plane-wave PAW DFT in VASP, by finite displacements, in cells of 64 to 224 sites. Each method relaxes the defect itself, on one fixed lattice. A mode counts as local only outside the host's phonon bands, so a defect with none may still vibrate faster than one whose mode lies in a gap between them. Another method's value is for the mode that is highest in r²SCAN, though it may not be that method's own highest. It's r²SCAN's value times their ratio, which may be from a smaller cell or fewer k-points. A small v is a vacancy. For modes of heavier atoms, r²SCAN passed a check against 45 measured lines in semiconductors, with none in an oxide. It found no mode for one. Its harmonic values of the rest were 2.0% off on average and 9% at worst, and its changes between defects in one host were 8% off, with the right sign in 269 of the 270 that were over 3%. HSE06 was about 2% off, and PBEsol and RPBE 3 to 4% too low."], "members": [{"member": "crystalline InGaZnO₄, with Ga and Zn ordered in rows", "note": "In r²SCAN it lies 56% above the host's phonon bands. The light atom with the largest share is O (49%), which is nearest to O at 1.34 Å and In at 2.23 Å. A small gap between its levels may soften it.", "r²SCAN": 1088.0, "HSE06": 1318.0}, {"member": "β-Ga₂O₃", "note": "In r²SCAN it lies 44% above the host's phonon bands. The light atom with the largest share is O (52%), which is nearest to O at 1.33 Å and Al at 1.91 Å.", "r²SCAN": 1167.0, "HSE06": 1338.0, "PBEsol": 1118.0, "RPBE": 1109.0}], "agreement": {"margin": 10.0, "all methods": {"on_each_member's_sign": {"agree": 2, "disagree": 0}, "on_each_pair's_order": {"agree": 1, "disagree": 0}}, "HSE06 against r²SCAN": {"on_each_member's_sign": {"agree": 2, "disagree": 0}, "on_each_pair's_order": {"agree": 1, "disagree": 0}, "mean_difference": 200.0, "mean_absolute_difference_as_percent_of_the_mean_size": 17.8, "mean_absolute_difference_in_changes_between_members_as_percent_of_their_mean_size": 74.7}}}]}